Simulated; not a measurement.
{"property": "nucleation of a metal on a surface: a small cluster, flat against heaped", "metal": "Zn", "atoms": 5, "substrate": "4H-SiC(0001), with one H on each top Si atom", "series": ["Zn clusters on 4H-SiC(0001), with one H on each top Si atom, by the number of atoms", "Clusters of 5 atoms on 4H-SiC(0001), with one H on each top Si atom, by the metal", "Clusters of 5 Zn atoms, by the substrate"], "slab": "The slab was cut from the bulk crystal, with 4 bilayers and an H-capped back. The lowest bilayer and its H are held. Its cell has 120 atoms. It ends on a hexagonally stacked bilayer, which is one of this polytype's two sorts of terrace.", "method": "Plane-wave PAW DFT, with a dipole correction, a 2×2 k-mesh and 0.03 eV of Gaussian smearing, from which the energies are extrapolated to none. r²SCAN+rVV10 (cutoff 510 eV) chose the structures. PBEsol (510 eV) and rev-vdW-DF2 (510 eV) relaxed those again wherever they give a value, with no wider search. All are on r²SCAN+rVV10's lattice. In the DFT code each final energy had a search for lower electronic states with collinear spins, which doesn't try every magnetic order. There is no spin–orbit, zero-point or thermal term, and no vibrations were calculated. The free atom is in each method's lowest state, which needn't be the real atom's.", "search": "The learned potentials PET-MAD-S v1.6.0 and PET-OMat-S v1.0.0 (with D3) and a third one relaxed 470 random, grown and altered starts, and any that split or came within 4.3 Å of its periodic image was dropped. r²SCAN+rVV10 at 450 eV on a 1×1 k-mesh shifted off Γ began to relax 20 of their low structures, and went on with 7, of which 4 had the full settings. A potential also chose some of the relaxations' steps, but every structure here ends on DFT's own forces (at most 0.06 eV/Å, or 0.08 in the other relaxed methods).", "definitions": "A cluster is heaped if an atom sits on top of others, or stands over 1.2 Å above one and clearly further from the slab, so an upright one counts. Any other is called flat, and can be tilted, puckered or even three-dimensional. Either may be a saddle. One under which a bond of the slab has parted counts apart, as reacted. Reactions, alloying and defects weren't searched for. But for their difference, the energies are of the lower of flat and heaped, and a positive binding is a gain.", "known_errors": "This method missed our own marks against measurements. In r²SCAN+rVV10, dimers' binding on metals had a median error of 47% (0.09 eV; always guessing the measured median gives 34%), too strong in 6 of 14, with the right sign in 10 of 11 changes over 0.1 eV. Lone atoms' binding, nearly all on metals, had a median error of 26% (0.53 eV; always guessing the measured median gives 15%), too strong in 21 of 26, with the right sign in 48 of 62 changes over 0.1 eV. Whether the flat cluster of six is the lower gave the observed wetting in 50 of 59 pairs, and wrongly said 'wets' in 9 and 'does not wet' in 0, while guessing that metals alone are wetted gets 50. No nitride, silica or passivated face was among these. A search of twice the effort from another seed, on 25 random pairs of this sort, ended over 0.1 eV lower for 8 of 129 structures and as much higher for 1 (by at most 1.2 eV, or 11% of that one's binding against free atoms). It found 6 forms that the first hadn't, and missed 3. With a denser mesh (and a metal one layer thicker) or a wider sheet, the binding per atom of 12 clusters of four against free atoms moved by at most 0.09 eV (2%). Heaped less flat moved by at most 0.11 eV (10% of its mean size), but for one case whose new search missed the lowest heap, by 2.0 eV.", "doubts": ["Some of these results are doubtful; see the notes after them."], "energies_eV": {"heaped less flat, for the whole cluster (positive if flat is lower)": {"r²SCAN+rVV10": -0.34, "PBEsol": -0.3, "rev-vdW-DF2": -0.19}, "binding per atom, against lone adatoms": {"r²SCAN+rVV10": 0.35, "PBEsol": 0.37, "rev-vdW-DF2": 0.16}, "binding of the last atom, against a lone adatom": {"r²SCAN+rVV10": 0.36, "PBEsol": 0.35, "rev-vdW-DF2": 0.17}, "energy per atom over the bulk metal": {"r²SCAN+rVV10": 1.24, "PBEsol": 1.17, "rev-vdW-DF2": 0.85}, "binding per atom, against free atoms": {"r²SCAN+rVV10": 0.44, "PBEsol": 0.42, "rev-vdW-DF2": 0.25}, "binding against two clusters, of 3 and 2 atoms": {"r²SCAN+rVV10": 0.98, "PBEsol": 0.97, "rev-vdW-DF2": 0.49}}, "agreement_on_the_sign": {"heaped less flat, for the whole cluster (positive if flat is lower)": "all 3 methods agree", "binding per atom, against lone adatoms": "all 3 methods agree"}, "structures_in_r²SCAN+rVV10": {"surface_cell_ang": [[10.65, 0.0], [-5.33, 9.22]], "flat": {"shape": "planar", "raised_atoms": 0, "distances_between_neighbours_ang": [2.63, 2.63, 2.65, 2.66, 2.75, 2.78, 3.1], "each_atom's_nearest_in_the_slab_ang": ["H 2.75, H 2.98", "H 2.76, H 2.80, H 2.84", "H 2.69, H 3.01, H 3.07", "H 2.71, H 2.94, H 2.99", "H 2.75, H 2.87"], "heights_over_the_clean_slab's_highest_atom_but_H_ang": [3.84, 3.66, 3.79, 3.74, 3.81], "largest_move_of_a_slab_atom_but_H_ang": 0.01, "bader_charge_e": 0.11, "atoms'_Hirshfeld_moments_muB": [0.0, 0.0, 0.0, 0.0, 0.0], "moment_of_the_cell_muB": 0.0, "highest_filled_and_lowest_empty_level_on_the_mesh_from_the_vacuum_eV": [-4.74, -3.57], "binding_within_the_cluster_lifted_off_and_frozen_eV": 1.03, "binding_of_that_frozen_cluster_to_the_slab_eV": 0.84, "distance_to_its_periodic_image_ang": 5.8, "atoms_from_its_middle_ang": ["Zn -0.91 -2.66 0.07", "Zn -0.86 -0.04 -0.11", "Zn 1.38 1.61 0.02", "Zn 1.48 -1.49 -0.03", "Zn -1.09 2.58 0.04"], "nearest_slab_atoms_ang": ["H -0.03 1.54 -2.27", "H -0.03 -1.54 -2.27", "H -2.69 0.00 -2.28", "H -2.69 3.08 -2.28", "H 2.63 0.00 -2.27", "H -2.70 -3.08 -2.28", "H 2.64 -3.08 -2.28", "H 2.64 3.08 -2.28", "H -0.03 -4.61 -2.28", "H -0.03 4.61 -2.28"]}, "heaped": {"shape": "three-dimensional", "raised_atoms": 1, "distances_between_neighbours_ang": [2.55, 2.58, 2.58, 2.59, 2.59, 2.59, 2.62], "each_atom's_nearest_in_the_slab_ang": ["H 2.99, H 3.39", "H 3.04, H 3.16", "H 4.86", "H 3.06, H 3.33, H 3.47", "H 2.88, H 2.91, H 3.17"], "heights_over_the_clean_slab's_highest_atom_but_H_ang": [4.2, 4.18, 6.33, 4.23, 3.88], "largest_move_of_a_slab_atom_but_H_ang": 0.01, "bader_charge_e": 0.07, "atoms'_Hirshfeld_moments_muB": [0.0, 0.0, 0.0, 0.0, 0.0], "moment_of_the_cell_muB": 0.0, "highest_filled_and_lowest_empty_level_on_the_mesh_from_the_vacuum_eV": [-5.09, -3.56], "binding_within_the_cluster_lifted_off_and_frozen_eV": 1.75, "binding_of_that_frozen_cluster_to_the_slab_eV": 0.46, "distance_to_its_periodic_image_ang": 5.7, "atoms_from_its_middle_ang": ["Zn 0.26 -1.99 -0.36", "Zn 2.02 -0.14 -0.38", "Zn 0.62 -0.55 1.77", "Zn -0.48 0.48 -0.33", "Zn -2.42 2.21 -0.69"], "nearest_slab_atoms_ang": ["H -1.85 3.72 -3.07", "H -1.84 0.65 -3.07", "H 0.82 -0.89 -3.08", "H 3.48 0.65 -3.07", "H -4.50 2.19 -3.07", "H 0.82 -3.95 -3.07"]}}, "lone_adatom": {"binding_against_the_free_atom_eV": {"r²SCAN+rVV10": 0.09, "PBEsol": 0.04, "rev-vdW-DF2": 0.09}, "in_r²SCAN+rVV10": {"each_atom's_nearest_in_the_slab_ang": ["H 3.17, H 3.17, H 3.17"], "heights_over_the_clean_slab's_highest_atom_but_H_ang": [4.12], "largest_move_of_a_slab_atom_but_H_ang": 0.0, "bader_charge_e": 0.02, "atoms'_Hirshfeld_moments_muB": [0.0], "moment_of_the_cell_muB": 0.0, "highest_filled_and_lowest_empty_level_on_the_mesh_from_the_vacuum_eV": [-6.09, -3.37]}}, "free_atom's_unpaired_electrons": {"r²SCAN+rVV10": 0.0, "PBEsol": 0.0, "rev-vdW-DF2": 0.0, "HSE06+D3(BJ)": 0.0}, "bulk_metal_cohesive_energy_eV": {"r²SCAN+rVV10": 1.69, "PBEsol": 1.58, "rev-vdW-DF2": 1.1}, "clean_slab_in_r²SCAN+rVV10": {"band_edges_from_the_vacuum_on_a_3x3_mesh_through_Gamma_eV": [-6.13, -3.29]}, "other_runs": "Those of the lone adatom, the clean slab and the other references are in this pair's record of two atoms, and each smaller cluster's in its own.", "notes_on_the_results": {"doubts": ["The lone adatom is only metastable. A separate search found one that stretches or opens a bond of the surface, and is more strongly bound by 0.19 eV in r²SCAN+rVV10 (68% of its binding) and 0.16 eV in PBEsol (79% of its binding).", "With 4 and 5 Zn a learned potential gave a lower structure that came too near its periodic image, such as an endless chain, so a larger cell may hold a lower and longer shape."]}, "run_times": ["relaxations with a learned potential, and not DFT, 5 runs (125 atoms): 1 to 21 s each on one shared H100.", "search for a cluster's structures on the learned potential PET-MAD-S v1.6.0 (125 atoms): 530 s on 8 vCPUs (AMD EPYC).", "search for a cluster's structures on the learned potential PET-OMat-S v1.0.0 (125 atoms): 545 s on 8 vCPUs (AMD EPYC).", "r²SCAN+rVV10 points of a first look at a cluster, in the DFT code, 8 runs (125 atoms): 10 to 21 s each on one H100.", "r²SCAN+rVV10 points of a first look at a cluster (first steps chosen on PET-MAD-S v1.6.0, corrected to them), in the DFT code, 6 runs (125 atoms): 19 to 20 s each on one H100.", "r²SCAN+rVV10 points of a first look at a cluster (first steps chosen on PET-OMat-S v1.0.0, corrected to them), in the DFT code, 6 runs (125 atoms): 17 to 22 s each on one H100.", "r²SCAN+rVV10 points that relax a cluster, in the DFT code, 4 runs (125 atoms): 10 to 15 s each on one H100.", "r²SCAN+rVV10 points that relax a cluster (first steps chosen on PET-MAD-S v1.6.0, corrected to them), in the DFT code, 2 runs (125 atoms): 15 to 17 s each on one H100.", "r²SCAN+rVV10 points that relax a cluster (first steps chosen on PET-OMat-S v1.0.0, corrected to them), in the DFT code (125 atoms): 16 s on one H100.", "r²SCAN+rVV10 points that relax a cluster, with the search for lower states, in the DFT code, 2 runs (125 atoms): 18 to 19 s each on one H100.", "r²SCAN+rVV10 points that relax a cluster, with the search for lower states (first steps chosen on PET-MAD-S v1.6.0, corrected to them), in the DFT code (125 atoms): 24 s on one H100.", "r²SCAN+rVV10 points that relax a cluster, with the search for lower states (first steps chosen on PET-OMat-S v1.0.0, corrected to them), in the DFT code (125 atoms): 35 s on one H100.", "PBEsol points that relax a cluster, with the search for lower states, in the DFT code (125 atoms): 15 s on one H100.", "rev-vdW-DF2 points that relax a cluster, with the search for lower states, in the DFT code (125 atoms): 19 s on one H100.", "r²SCAN+rVV10 single points of a cluster lifted off its slab, with the search for lower states, in the DFT code, 2 runs (5 atoms): 10 to 11 s each on one H100.", "PBEsol points that relax a cluster, with the search for lower states (first steps chosen on PET-OMat-S v1.0.0, corrected to them), in the DFT code (125 atoms): 20 s on one H100.", "rev-vdW-DF2 points that relax a cluster, with the search for lower states (first steps chosen on PET-OMat-S v1.0.0, corrected to them), in the DFT code (125 atoms): 25 s on one H100."]}